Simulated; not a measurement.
{"formula": "Ca2Ni3Ge5", "space_group": "Ibam", "property": "orbital make-up of the electronic states", "method": {"name": "r²SCAN, with Löwdin's projections of the states", "program": "our DFT code", "known_error": "In our tests on 61 crystals, our DFT code and VASP agreed within 0.05 eV on a centre and 1 point on a share nine times in ten, but another choice of orbitals often changes a share by 10 to 60% of itself, and typically moves a centre by 0.1 eV, or by 0.3 for an early metal's d and 0.7 for a metal's p."}, "notes": ["Our DFT code projects the states on free atoms' orbitals, made orthogonal by Löwdin's method, and our own script averages over energy, so counts and shares are approximate.", "A shell's centre is the mean energy of the middle 80% of its filled states, over all its element's atoms, and its marks are the means around their 10% and 90% points. Its count includes its share of the bonds, so a formally empty shell has one too.", "Energies are from the Fermi level, and states are counted down to −12 eV, or −17 for Ge 4s and Ge 4p. A shell may have gaps between its marks, so its centre is a mean and needn't be a level. Weight in a distant band can pull a mark far out, and the centre too.", "Densities of states are of both spins, and are converged to about 5%, except beside narrow peaks and in dips. Those at the Fermi level are averaged over about 0.1 eV, so beside a steep edge they take in its tail.", "The rest of the states lies in shells that aren't named, such as most elements' outer s, or in no orbital, as between the atoms. Most metals' empty p shells aren't projected on, so their neighbours' counts and shares take in part of that weight.", "The empty d shell of Ca is projected on for the shares, and not for the counts.", "The d shell of Ca is wide enough to take in part of the neighbours' states, so its weight at the Fermi level can be too high."], "structure": {"cell": {"a": 9.87, "b": 11.619, "c": 5.811}, "sites": [["Ca", "8j", 0.2356, 0.3646, 0], ["Ni", "4a", 0, 0, 0.25], ["Ni", "8j", 0.1095, 0.635, 0], ["Ge", "4b", 0.5, 0, 0.25], ["Ge", "8g", 0, 0.2317, 0.25], ["Ge", "8j", 0.1574, 0.0989, 0]], "relaxed_in": "r²SCAN", "starting_structure": "a guess, made by putting other elements into another crystal's structure, and relaxing or resizing it with learned potentials"}, "values": {"filled_shells": {"Ni 3d": {"electrons_per_atom": 8.9, "centre_eV": -2.19, "lower_mark_eV": -3.6, "upper_mark_eV": -1.0}, "Ge 4s": {"electrons_per_atom": 1.5, "centre_eV": -8.84, "lower_mark_eV": -11.7, "upper_mark_eV": -3.7}, "Ge 4p": {"electrons_per_atom": 3.1, "centre_eV": -3.48, "lower_mark_eV": -7.7, "upper_mark_eV": -0.8}}, "states_at_the_fermi_level_per_eV_per_atom": 0.34, "mean_states_per_eV_per_atom_in_ranges_from_the_fermi_level": {"−1.5 to 0 eV": 0.6, "−0.3 to 0 eV": 0.36, "0 to 0.3 eV": 0.34, "0 to 1.5 eV": 0.31}, "shares_at_the_fermi_level_percent": {"Ge 4p": 41, "Ni 3d": 31, "Ca 3d": 14, "Ge 4s": 6, "the rest": 7}, "states_at_the_fermi_level_per_eV_per_atom_of_its_element": {"Ca 3d": 0.24, "Ni 3d": 0.35, "Ge 4s": 0.044, "Ge 4p": 0.28}}, "ground_state": {"method": "r²SCAN", "program": "our DFT code", "energy_above_hull_meV_per_atom": 0, "magnetic_order": "none"}, "notes_on_the_results": {"notes": ["Within 1.5 eV of the Fermi level the density of states, per eV and atom and averaged over about 0.1 eV, is highest (0.95) at the lower end of that range. Within 1.5 eV of the Fermi level it is lowest (0.22) at +1.20 eV."]}, "run_times": {"this_property": ["Our DFT code, r²SCAN single point with density of states, 2 runs (20 atoms, 7×7×7 k-mesh, 13×13×13 k-mesh for the density of states): 1.9 to 3.0 min each on 16 vCPUs.", "Of these, the runs added for the analysis of the shells (methods run: r²SCAN) used 30 vCPU-minutes.", "Of these, the runs added for the analysis of the Fermi level (methods run: r²SCAN) used 48 vCPU-minutes.", "A calculation may also rest on runs that weren't added for it."]}}